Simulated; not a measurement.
{"series": "Adsorption of NH3 on rutile SnO₂(110)", "what_changes": "how the surface is ended", "about": "These values are gathered from the members' own records, and the series may have further members that aren't given here. A pair of members is compared in the methods that have both. The methods disagree on it if two put it in opposite orders, each by more than any stated margin, and it's otherwise too close to tell if one is within that margin. Signs are counted likewise. A percentage is null where the mean size is within the margin. Agreement between methods doesn't show that they're right.", "quantities": [{"quantity": "adsorption energy, in eV", "methods_and_checks": ["Plane-wave PAW DFT, with one adsorbate in a periodic slab's cell. A learned potential proposed the poses, r²SCAN+rVV10 relaxed the best, and the other functionals took its lowest structure, which they relaxed again on metals and left as it was elsewhere, so another form may be lower in them. Each value is for the lowest structure found in which the adsorbate stays whole, counted from the clean slab and the free adsorbate, and is negative for binding. A member that reacted in every start, or in effect in its lowest structure, is missing. Reactions weren't searched for and no barrier was calculated, so a member with no remark on a lower product may be only metastable too. Members can also differ in their cell, as each one's coverage shows, and unlike surfaces in their slab's thickness and in how fully they're ended."], "members": [{"member": "bare rutile SnO₂(110)", "note": "0.8 per nm²; N bonded to the surface's Sn at 2.22 Å, hydrogen-bonded", "r²SCAN+rVV10": -1.98, "rev-vdW-DF2": -1.74, "RPBE-D3": -1.58, "HSE06-D3": -1.96, "ωB97M-V": -2.01}, {"member": "fluorinated rutile SnO₂(110), with 4.7 terminal F and 4.7 bridging F per nm²", "note": "0.8 per nm²; N bonded to the surface's Sn at 2.26 Å, hydrogen-bonded; its class is unchecked against measurements", "r²SCAN+rVV10": -1.24, "rev-vdW-DF2": -1.08, "RPBE-D3": -0.89, "HSE06-D3": -1.17, "ωB97M-V": -1.21}, {"member": "hydroxylated rutile SnO₂(110), with 4.7 terminal OH and 4.7 bridging OH per nm²", "note": "0.8 per nm²; hydrogen-bonded; the search also met a lower product of a reaction, at -0.68 eV in r²SCAN+rVV10; its class is unchecked against measurements", "r²SCAN+rVV10": -0.59, "rev-vdW-DF2": -0.58, "RPBE-D3": -0.53, "HSE06-D3": -0.58, "ωB97M-V": -0.51}], "agreement": {"margin": 0.05, "all methods": {"on_each_member's_sign": {"agree": 3, "disagree": 0}, "on_each_pair's_order": {"agree": 3, "disagree": 0}}, "rev-vdW-DF2 against r²SCAN+rVV10": {"on_each_member's_sign": {"agree": 3, "disagree": 0}, "on_each_pair's_order": {"agree": 3, "disagree": 0}, "mean_difference": 0.137, "mean_absolute_difference_as_percent_of_the_mean_size": 10.8, "mean_absolute_difference_in_changes_between_members_as_percent_of_their_mean_size": 16.5}, "RPBE-D3 against r²SCAN+rVV10": {"on_each_member's_sign": {"agree": 3, "disagree": 0}, "on_each_pair's_order": {"agree": 3, "disagree": 0}, "mean_difference": 0.27, "mean_absolute_difference_as_percent_of_the_mean_size": 21.3, "mean_absolute_difference_in_changes_between_members_as_percent_of_their_mean_size": 24.5}, "HSE06-D3 against r²SCAN+rVV10": {"on_each_member's_sign": {"agree": 3, "disagree": 0}, "on_each_pair's_order": {"agree": 3, "disagree": 0}, "mean_difference": 0.0333, "mean_absolute_difference_as_percent_of_the_mean_size": 2.6, "mean_absolute_difference_in_changes_between_members_as_percent_of_their_mean_size": 4.3}, "ωB97M-V against r²SCAN+rVV10": {"on_each_member's_sign": {"agree": 3, "disagree": 0}, "on_each_pair's_order": {"agree": 3, "disagree": 0}, "mean_difference": 0.0267, "mean_absolute_difference_as_percent_of_the_mean_size": 3.7, "mean_absolute_difference_in_changes_between_members_as_percent_of_their_mean_size": 7.9}}}]}